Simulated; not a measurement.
{"material": "Fm-3m BaO(100) on P6₃mc InN(10-10)", "family": "junctions of semiconductors and insulators", "design": {"substrate": "InN", "film": "BaO", "fit": 1}, "method": "One abrupt interface between two stoichiometric slabs in vacuum, at 0 K, with the film strained to the substrate. Indices are on the axes of each space group's standard setting. Each crystal was relaxed beforehand in r²SCAN+rVV10 in VASP. The learned potential PET-MAD ranked its faces and endings, and with D3 chose the arrangement, and but for magnetic metals and some other magnets set the film's thinning and inner displacements and each slab's far face, which DFT holds as they are. r²SCAN+rVV10 in our DFT code (PAW, 480 eV, dipole correction) relaxed up to 6 Å on each side of the interface, and the same atoms of each slab alone, for up to three pairs of endings. The values are those of the pair with the highest work of separation less the cost of its two cuts, which is the potential's less what the bare slabs gain in DFT. Band edges are those of the unstrained bulk crystals in HSE06, plus any spin–orbit shift from r²SCAN in VASP, lined up by the atoms' potentials in each slab's middle, and followed to the interface along any field there.", "check_against_measurements": {"summary": "The valence offsets were compared with published measurements on 103 pairs, whatever face was measured, and the conduction offsets on 40, many of them derived from measured gaps. They were 0.91 and 0.93 eV off (root mean square). Half of the valence offsets were within 0.38 eV, but 19 missed by over 1 eV, and the worst by 3.9 eV. Sorted afterwards, those with a face that is said to be made neutral by a partly filled plane, or with a warning of a field, did no better than predicting no change, and those with a gap of over 6 eV were about 1.2 eV off. The work and the dipole are unchecked. About a fifth of the library was added after this comparison: most of its magnets, ordered alloys and semimetals, every crystal of over 24 atoms, and those with Pr, Nd or a noble gas.", "properties": {"valence offset": {"bar": "missed, with a mean error in a change of 0.92 eV, against a bar of 0.35 and 1.76 for predicting no change", "least_change_taken_as_resolved": "0.95 eV"}, "conduction offset": {"bar": "missed, with a mean error in a change of 0.70 eV, against a bar of 0.35 and 1.42 for predicting no change", "least_change_taken_as_resolved": "0.95 eV"}}}, "known_limit": "Our DFT code often warns that a k-mesh, which is shifted off Γ, lacks the crystal's symmetry. For 107 bulk crystals with that warning, the HSE06 gaps were within 0.1 eV of VASP's. Its effect on the slabs is untested.", "warnings": ["Nothing tests how far the two crystals would react in time, or whether this interface could be grown. Other faces, endings or oxygen contents can give very different values."], "caution": "Some of these results are doubtful; see the notes after them.", "substrate": {"formula": "InN", "space_group": "P6_3mc", "lattice_lengths_A": [3.54, 3.54, 5.723], "face": "(10-10)", "cells_in_the_ending": 1, "outer_planes_before_relaxing": "InN, InN at 1.0 Å", "on_the_relaxed_bare_face": "each element's outermost atom lies at a depth of 0.0 Å for N and 0.3 Å for In", "hse06_gap_eV": 0.68, "r2scan_rvv10_gap_without_spin_orbit_coupling_eV": 0.04, "spin_orbit_coupling_included": true, "bare_ionisation_energy_eV": 5.9, "bare_electron_affinity_eV": 5.21}, "film": {"formula": "BaO", "space_group": "Fm-3m", "lattice_lengths_A": [5.516, 5.516, 5.516], "face": "(100)", "cells_in_the_ending": 1, "outer_planes_before_relaxing": "BaO, BaO at 2.8 Å", "on_the_relaxed_bare_face": "each element's outermost atom lies at a depth of 0.0 Å for Ba and 0.1 Å for O", "note": "The lattice lengths are the unstrained crystal's, and the bare levels the strained film's.", "hse06_gap_eV": 3.23, "r2scan_rvv10_gap_without_spin_orbit_coupling_eV": 2.27, "spin_orbit_coupling_included": true, "bare_ionisation_energy_eV": 4.0, "bare_electron_affinity_eV": 0.77}, "fit": "4 cells of BaO(100) on 3 of InN(10-10), with [001] along [0001], in 60.8 Å² and 152 atoms; the film is strained by +3.8% and −3.7% in the plane and +0.4% along its normal", "values": {"valence_offset_eV": -0.79, "conduction_offset_eV": 1.75, "work_of_separation_J_per_m2": 1.06, "shortest_distance_across_A": 2.18, "interface_dipole_eV": -2.7, "alignment": "straddling (type I), with the lower conduction edge in InN and the higher valence edge in InN"}, "standard_errors": {}, "definitions": {"valence_offset_eV": "The film's valence edge less the substrate's.", "conduction_offset_eV": "The film's conduction edge less the substrate's.", "work_of_separation_J_per_m2": "The energy to part the interface into two relaxed slabs, with the film still strained.", "shortest_distance_across_A": "The shortest distance between an atom of the substrate and one of the film.", "interface_dipole_eV": "How far joining raises the film's levels against the substrate's, from where a common vacuum level puts them."}, "search": ["the learned potential PET-MAD, with D3's dispersion, relaxed 32 placings, and has a work of separation of 1.05 J/m² for this one", "InN ends, before relaxing and in one cell of its face, in InN, InN at 1.0 Å", "BaO ends, before relaxing and in one cell of its face, in BaO, BaO at 2.8 Å"], "other_endings": [], "bonding": "shortest distance across 2.18 Å (O–In, the film's atom first); contacts within 1.17 times their covalent radii and 0.7 Å of both atoms' shortest: O–In 3.3 per nm² at 2.18 Å, Ba–N 3.3 per nm² at 2.68 Å, Ba–In 1.6 per nm² at 3.38 Å", "structure": {"cell_A": [[0.0, 5.723, 0.0], [-10.621, 0.0, 0.0], [0.0, 0.0, 56.0]], "symbols": "In N In N In N In N In N In N In N In N In N In N In N In N In N In N In N In N In N In N In N In N In N In N In N In N In N In N In N In N In N In N In N In N In N In N In N In N In N In N In N In N In N In N In N In N In N In N In N In N Ba O Ba O Ba O Ba O Ba O Ba O Ba O Ba O Ba O Ba O Ba O Ba O Ba O Ba O Ba O Ba O Ba O Ba O Ba O Ba O Ba O Ba O Ba O Ba O Ba O Ba O Ba O Ba O", "substrate_atoms": 96, "positions_from_the_learned_potential_A": [[-5.31, 5.55, 7.36], [-5.31, 3.54, 7.07], [-7.08, 2.88, 8.0], [-7.08, 0.72, 8.08], [-3.54, 5.71, 10.18], [-3.54, 3.56, 10.12], [-5.31, 2.89, 11.13], [-5.31, 0.71, 11.14], [-5.31, 0.01, 13.19], [-5.31, 3.57, 13.19], [-7.08, 2.87, 14.21], [-7.08, 0.7, 14.21], [-3.54, 0.01, 16.25], [-3.54, 3.57, 16.25], [-5.31, 2.87, 17.28], [-5.31, 0.7, 17.28], [-5.31, 0.01, 19.32], [-5.31, 3.57, 19.32], [-7.08, 2.87, 20.34], [-7.08, 0.7, 20.34], [-3.54, 0.01, 22.39], [-3.54, 3.57, 22.39], [-5.31, 2.87, 23.41], [-5.31, 0.7, 23.41], [-5.35, 0.02, 25.46], [-5.39, 3.57, 25.46], [-7.08, 2.85, 26.62], [-7.08, 0.68, 26.56], [-3.54, 0.05, 28.47], [-3.59, 3.61, 28.41], [-5.18, 2.76, 29.59], [-5.26, 0.64, 29.54], [-1.77, 5.55, 7.36], [-1.77, 3.54, 7.07], [-3.54, 2.88, 8.0], [-3.54, 0.72, 8.08], [-0.0, 5.71, 10.18], [-0.0, 3.56, 10.12], [-1.77, 2.89, 11.13], [-1.77, 0.71, 11.14], [-1.77, 0.01, 13.19], [-1.77, 3.57, 13.19], [-3.54, 2.87, 14.21], [-3.54, 0.7, 14.21], [-0.0, 0.01, 16.25], [-0.0, 3.57, 16.25], [-1.77, 2.87, 17.28], [-1.77, 0.7, 17.28], [-1.77, 0.01, 19.32], [-1.77, 3.57, 19.32], [-3.54, 2.87, 20.34], [-3.54, 0.7, 20.34], [-0.0, 0.01, 22.39], [-0.0, 3.57, 22.39], [-1.77, 2.87, 23.41], [-1.77, 0.7, 23.41], [-1.77, 0.02, 25.43], [-1.77, 3.57, 25.45], [-3.6, 2.87, 26.35], [-3.54, 0.72, 26.41], [-0.0, 0.04, 28.47], [-10.57, 3.61, 28.41], [-1.77, 2.74, 28.91], [-1.77, 0.76, 29.49], [-8.85, 5.55, 7.36], [-8.85, 3.54, 7.07], [-0.0, 2.88, 8.0], [-0.0, 0.72, 8.08], [-7.08, 5.71, 10.18], [-7.08, 3.56, 10.12], [-8.85, 2.89, 11.13], [-8.85, 0.71, 11.14], [-8.85, 0.01, 13.19], [-8.85, 3.57, 13.19], [-10.62, 2.87, 14.21], [-10.62, 0.7, 14.21], [-7.08, 0.01, 16.25], [-7.08, 3.57, 16.25], [-8.85, 2.87, 17.28], [-8.85, 0.7, 17.28], [-8.85, 0.01, 19.32], [-8.85, 3.57, 19.32], [-10.62, 2.87, 20.34], [-10.62, 0.7, 20.34], [-7.08, 0.01, 22.39], [-7.08, 3.57, 22.39], [-8.85, 2.87, 23.41], [-8.85, 0.7, 23.41], [-8.81, 0.02, 25.46], [-8.77, 3.57, 25.46], [-10.56, 2.87, 26.35], [-10.62, 0.71, 26.42], [-7.08, 5.71, 28.67], [-7.08, 3.51, 28.76], [-8.98, 2.76, 29.59], [-8.9, 0.64, 29.55], [-7.08, 2.82, 48.93], [-9.74, 2.8, 48.79], [-9.74, 2.82, 46.19], [-7.09, 2.81, 46.26], [-7.08, 2.82, 43.41], [-9.74, 2.82, 43.41], [-9.74, 2.82, 40.64], [-7.08, 2.82, 40.64], [-7.08, 2.82, 37.87], [-9.74, 2.82, 37.87], [-9.75, 2.8, 35.17], [-7.08, 2.83, 35.07], [-9.72, 5.67, 31.98], [-9.61, 3.01, 31.66], [-1.77, 2.82, 48.93], [-4.43, 2.8, 48.79], [-4.43, 2.82, 46.19], [-1.78, 2.81, 46.26], [-1.77, 2.82, 43.41], [-4.43, 2.82, 43.41], [-4.43, 2.82, 40.64], [-1.77, 2.82, 40.64], [-1.77, 2.82, 37.87], [-4.43, 2.82, 37.87], [-4.41, 2.8, 35.16], [-1.77, 2.74, 34.96], [-4.44, 5.67, 31.97], [-4.55, 3.0, 31.67], [-9.74, 5.68, 48.93], [-1.77, 5.66, 48.79], [-1.77, 5.69, 46.19], [-9.74, 5.67, 46.26], [-9.74, 5.68, 43.41], [-1.77, 5.68, 43.41], [-1.77, 5.68, 40.64], [-9.74, 5.68, 40.64], [-9.74, 5.68, 37.87], [-1.77, 5.68, 37.87], [-1.77, 5.67, 35.05], [-9.73, 0.26, 35.18], [-1.77, 2.81, 32.3], [-1.78, 5.2, 32.62], [-4.43, 5.68, 48.93], [-7.08, 5.66, 48.79], [-7.08, 5.69, 46.19], [-4.43, 5.67, 46.26], [-4.43, 5.68, 43.41], [-7.08, 5.68, 43.41], [-7.08, 5.68, 40.64], [-4.43, 5.68, 40.64], [-4.43, 5.68, 37.87], [-7.08, 5.68, 37.87], [-7.08, 5.69, 35.09], [-4.43, 0.26, 35.18], [-7.08, 2.85, 32.46], [-7.08, 5.34, 32.63]], "relaxed_positions_A": [[-5.31, 5.55, 7.36], [-5.31, 3.54, 7.07], [-7.08, 2.88, 8.0], [-7.08, 0.72, 8.08], [-3.54, 5.71, 10.18], [-3.54, 3.56, 10.12], [-5.31, 2.89, 11.13], [-5.31, 0.71, 11.14], [-5.31, 0.01, 13.19], [-5.31, 3.57, 13.19], [-7.08, 2.87, 14.21], [-7.08, 0.7, 14.21], [-3.54, 0.01, 16.25], [-3.54, 3.57, 16.25], [-5.31, 2.87, 17.28], [-5.31, 0.7, 17.28], [-5.31, 0.01, 19.32], [-5.31, 3.57, 19.32], [-7.08, 2.87, 20.34], [-7.08, 0.7, 20.34], [-3.54, 0.01, 22.39], [-3.54, 3.57, 22.39], [-5.31, 2.87, 23.41], [-5.31, 0.7, 23.41], [-5.35, 0.02, 25.47], [-5.39, 3.57, 25.46], [-7.08, 2.85, 26.63], [-7.08, 0.68, 26.56], [-3.54, 0.04, 28.48], [-3.59, 3.61, 28.42], [-5.18, 2.76, 29.59], [-5.26, 0.64, 29.55], [-1.77, 5.55, 7.36], [-1.77, 3.54, 7.07], [-3.54, 2.88, 8.0], [-3.54, 0.72, 8.08], [-0.0, 5.71, 10.18], [-0.0, 3.56, 10.12], [-1.77, 2.89, 11.13], [-1.77, 0.71, 11.14], [-1.77, 0.01, 13.19], [-1.77, 3.57, 13.19], [-3.54, 2.87, 14.21], [-3.54, 0.7, 14.21], [0.0, 0.01, 16.25], [0.0, 3.57, 16.25], [-1.77, 2.87, 17.28], [-1.77, 0.7, 17.28], [-1.77, 0.01, 19.32], [-1.77, 3.57, 19.32], [-3.54, 2.87, 20.34], [-3.54, 0.7, 20.34], [0.0, 0.01, 22.39], [0.0, 3.57, 22.39], [-1.77, 2.87, 23.41], [-1.77, 0.7, 23.41], [-1.77, 0.02, 25.44], [-1.77, 3.57, 25.45], [-3.6, 2.87, 26.36], [-3.55, 0.72, 26.41], [0.0, 0.04, 28.48], [-10.57, 3.61, 28.42], [-1.77, 2.73, 28.93], [-1.77, 0.74, 29.5], [-8.85, 5.55, 7.36], [-8.85, 3.54, 7.07], [0.0, 2.88, 8.0], [-0.0, 0.72, 8.08], [-7.08, 5.71, 10.18], [-7.08, 3.56, 10.12], [-8.85, 2.89, 11.13], [-8.85, 0.71, 11.14], [-8.85, 0.01, 13.19], [-8.85, 3.57, 13.19], [-10.62, 2.87, 14.21], [-10.62, 0.7, 14.21], [-7.08, 0.01, 16.25], [-7.08, 3.57, 16.25], [-8.85, 2.87, 17.28], [-8.85, 0.7, 17.28], [-8.85, 0.01, 19.32], [-8.85, 3.57, 19.32], [-10.62, 2.87, 20.34], [-10.62, 0.7, 20.34], [-7.08, 0.01, 22.39], [-7.08, 3.57, 22.39], [-8.85, 2.87, 23.41], [-8.85, 0.7, 23.41], [-8.81, 0.02, 25.47], [-8.77, 3.57, 25.46], [-10.56, 2.87, 26.36], [-10.61, 0.72, 26.41], [-7.08, 5.7, 28.68], [-7.08, 3.5, 28.76], [-8.98, 2.76, 29.59], [-8.9, 0.64, 29.55], [-7.08, 2.82, 48.91], [-9.74, 2.8, 48.77], [-9.74, 2.82, 46.17], [-7.08, 2.81, 46.24], [-7.08, 2.82, 43.39], [-9.74, 2.82, 43.39], [-9.74, 2.82, 40.62], [-7.08, 2.82, 40.62], [-7.08, 2.82, 37.85], [-9.74, 2.82, 37.85], [-9.75, 2.82, 35.14], [-7.08, 2.83, 35.08], [-9.72, 5.67, 32.0], [-9.61, 3.02, 31.67], [-1.77, 2.82, 48.91], [-4.43, 2.8, 48.77], [-4.43, 2.82, 46.17], [-1.77, 2.81, 46.24], [-1.77, 2.82, 43.39], [-4.43, 2.82, 43.39], [-4.43, 2.82, 40.62], [-1.77, 2.82, 40.62], [-1.77, 2.82, 37.85], [-4.43, 2.82, 37.85], [-4.41, 2.82, 35.14], [-1.77, 2.75, 34.97], [-4.44, 5.67, 32.0], [-4.55, 3.02, 31.67], [-9.74, 5.68, 48.91], [-1.77, 5.66, 48.77], [-1.77, 5.69, 46.17], [-9.74, 5.67, 46.24], [-9.74, 5.68, 43.39], [-1.77, 5.68, 43.39], [-1.77, 5.68, 40.62], [-9.74, 5.68, 40.62], [-9.74, 5.68, 37.85], [-1.77, 5.68, 37.85], [-1.77, 5.67, 35.06], [-9.74, 0.27, 35.14], [-1.77, 2.8, 32.31], [-1.77, 5.2, 32.62], [-4.43, 5.68, 48.91], [-7.08, 5.66, 48.77], [-7.08, 5.69, 46.17], [-4.43, 5.67, 46.24], [-4.43, 5.68, 43.39], [-7.08, 5.68, 43.39], [-7.08, 5.68, 40.62], [-4.43, 5.68, 40.62], [-4.43, 5.68, 37.85], [-7.08, 5.68, 37.85], [-7.08, 5.69, 35.09], [-4.43, 0.27, 35.14], [-7.08, 2.83, 32.44], [-7.08, 5.34, 32.62]], "largest_force_eV_per_A": 0.047}, "notes_on_the_results": {"warnings": ["r²SCAN all but closes InN's gap, so its edges are less sure."]}, "run_times": ["structure search with the learned potential PET-MAD and D3 (152 atoms): 266 s on 16 vCPUs (AMD EPYC).", "r²SCAN+rVV10 potentials and edges of a bulk crystal in our DFT code, 2 runs (2 to 4 atoms): 4 s each on 16 vCPUs (AMD EPYC).", "HSE06 band edges of a bulk crystal in our DFT code, 2 runs (2 to 4 atoms): 5 to 6 s each on 16 vCPUs (AMD EPYC).", "r²SCAN+rVV10 relaxation of a slab in our DFT code, 3 runs (56 to 152 atoms): 60 to 392 s each on 16 vCPUs (AMD EPYC, Intel Xeon).", "r²SCAN+rVV10 single point of a slab in our DFT code, 3 runs (56 to 152 atoms): 32 to 335 s each on 16 vCPUs (AMD EPYC, Intel Xeon)."]}